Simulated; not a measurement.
{"material": "I4/mmm TiGa₃(112) on Pca2₁ ZrO₂(100)", "family": "metals on semiconductors and insulators", "design": {"substrate": "ZrO2 Pca2_1", "film": "TiGa3", "fit": 1}, "method": "One abrupt interface between two stoichiometric slabs in vacuum, at 0 K, with the film strained to the substrate. Indices are on the axes of each space group's standard setting. Each crystal was relaxed beforehand in r²SCAN+rVV10 in VASP. The learned potential PET-MAD ranked its faces and endings, and with D3 chose the arrangement, and but for magnetic metals and some other magnets set the film's thinning and inner displacements and each slab's far face, which DFT holds as they are. r²SCAN+rVV10 in our DFT code (PAW, 480 eV, dipole correction) relaxed up to 6 Å on each side of the interface, and the same atoms of each slab alone, for up to three pairs of endings. The values are those of the pair with the highest work of separation less the cost of its two cuts, which is the potential's less what the bare slabs gain in DFT. Band edges are those of the unstrained bulk crystals in HSE06, plus any spin–orbit shift from r²SCAN in VASP, lined up by the atoms' potentials in each slab's middle, and followed to the interface along any field there.", "check_against_measurements": {"summary": "The barriers were compared with published measurements on 249 pairs, whatever face was measured and with a pair's two barriers related by its measured gap, and were 0.45 eV off for electrons and 0.53 for holes (root mean square), with the largest misses on wide gaps. Their differences between two substrates under one metal beat predicting none, though for electrons only narrowly without the gaps of over 5 eV, but those between two metals on one substrate didn't: they were 0.44 eV off against 0.38, though 70% of those measured at 0.2 eV or more had the right sign. The works were compared with those of 62 pairs, mostly from liquid drops on ceramics or glass and then raised by 28% (the median by which the solid metals' calculated surface energies exceed their liquids' measured surface tensions), and were 0.76 J/m² too high on average, most of all on nitrides, SiC and diamond, and their differences were worse than predicting none (1.04 against 0.54 J/m²). The dipole is unchecked. Where two metals' barriers were calculated to differ by 0.65 eV or more, the measured difference was typically a third of that, so a ranking of metals is the calculation's, and may not hold in real contacts. The 25 electron barriers that were calculated at 0.6 eV or less, with 1.5 eV or more for holes, were 0.5 eV too low on average. About a fifth of the library was added after this comparison: most of its magnets, ordered alloys and semimetals, every crystal of over 24 atoms, and those with Pr, Nd or a noble gas. Eleven electron barriers with those metals, seven of them Cr's, were then 0.77 eV off, or 0.43 without Cr on BN, which was 2.2 eV too low. Three more were stopped unfinished.", "properties": {"electron barrier": {"bar": "missed, with an error in a change of substrate of 0.63 eV, against a bar of 0.40 and 1.31 for predicting no change", "least_change_taken_as_resolved": "0.65 eV"}, "hole barrier": {"bar": "missed, with an error in a change of substrate of 0.80 eV, against a bar of 0.40 and 1.71 for predicting no change", "least_change_taken_as_resolved": "0.8 eV"}}, "failed": {"a barrier's change between two metals on one substrate": "an error of 0.44 eV, against a bar of 0.40 and 0.38 for predicting no change", "work of separation": "an error in a change of 1.04 J/m², against a bar of 0.45 and 0.54 for predicting no change"}}, "known_limit": "Against measurements of liquid metals on crystals with a gap, this method's works of separation did worse than predicting no change. They are those of ideal, clean faces, and can be many times the measured ones, above all on diamond, SiC and nitrides.", "warnings": ["Nothing tests how far the two crystals would react in time, or whether this interface could be grown. Other faces, endings or oxygen contents can give very different values."], "caution": "Some of these results are doubtful; see the notes after them.", "substrate": {"formula": "ZrO2", "space_group": "Pca2_1", "lattice_lengths_A": [5.272, 5.064, 5.085], "face": "(100)", "cells_in_the_ending": 1, "outer_planes_before_relaxing": "O, O at 0.5 Å, Zr at 1.1 Å, Zr at 1.4 Å (the cut goes through a plane of O₂, and leaves it partly filled, with O)", "on_the_relaxed_bare_face": "each element's outermost atom lies at a depth of 0.0 Å for O and 0.9 Å for Zr", "hse06_gap_eV": 5.5, "r2scan_rvv10_gap_without_spin_orbit_coupling_eV": 4.39, "spin_orbit_coupling_included": true, "bare_ionisation_energy_eV": 8.55, "bare_electron_affinity_eV": 3.05}, "film": {"formula": "TiGa3", "space_group": "I4/mmm", "lattice_lengths_A": [3.751, 3.751, 8.709], "face": "(112)", "cells_in_the_ending": 1, "outer_planes_before_relaxing": "TiGa₃, TiGa₃ at 2.3 Å", "on_the_relaxed_bare_face": "each element's outermost atom lies at a depth of 0.0 Å for Ga and 0.5 Å for Ti", "note": "The lattice lengths are the unstrained crystal's, and the bare levels the strained film's.", "bare_work_function_eV": 4.27}, "fit": "1 cell of TiGa₃(112) on 1 of ZrO₂(100), with [11-1] along [010], in 25.8 Å² and 66 atoms; the film is strained by −0.7% and −4.1% in the plane and +1.1% along its normal", "values": {"electron_barrier_eV": 1.16, "hole_barrier_eV": 4.34, "work_of_separation_J_per_m2": 1.56, "shortest_distance_across_A": 1.94, "interface_dipole_eV": 0.06}, "standard_errors": {}, "definitions": {"electron_barrier_eV": "The substrate's conduction edge less the Fermi level.", "hole_barrier_eV": "The Fermi level less the substrate's valence edge.", "work_of_separation_J_per_m2": "The energy to part the interface into two relaxed slabs, with the film still strained.", "shortest_distance_across_A": "The shortest distance between an atom of the substrate and one of the film.", "interface_dipole_eV": "How far joining raises the film's levels against the substrate's, from where a common vacuum level puts them."}, "search": ["the learned potential PET-MAD, with D3's dispersion, relaxed 32 placings, and has a work of separation of 1.71 J/m² for this one", "ZrO₂ ends, before relaxing and in one cell of its face, in O, O at 0.5 Å, Zr at 1.1 Å, Zr at 1.4 Å (the cut goes through a plane of O₂, and leaves it partly filled, with O)", "TiGa₃ ends, before relaxing and in one cell of its face, in TiGa₃, TiGa₃ at 2.3 Å"], "other_endings": [], "bonding": "shortest distance across 1.94 Å (Ti–O, the film's atom first); contacts within 1.17 times their covalent radii and 0.7 Å of both atoms' shortest: Ti–O 3.9 per nm² at 1.94 Å, Ga–O 3.9 per nm² at 2.08 Å, Ga–Zr 11.6 per nm² at 3.14–3.46 Å", "structure": {"cell_A": [[5.064, 0.0, 0.0], [0.0, 5.085, 0.0], [0.0, 0.0, 44.8]], "symbols": "O O Zr Zr O O O O Zr Zr O O O O Zr Zr O O O O Zr Zr O O O O Zr Zr O O O O Zr Zr O O O O Zr Zr O O Ti Ga Ga Ga Ti Ga Ga Ga Ti Ga Ga Ga Ti Ga Ga Ga Ti Ga Ga Ga Ti Ga Ga Ga", "substrate_atoms": 42, "positions_from_the_learned_potential_A": [[0.03, 3.84, 6.68], [2.51, 1.14, 6.86], [1.22, 2.55, 7.63], [3.83, 5.04, 7.78], [2.74, 3.48, 8.48], [0.1, 1.27, 8.74], [0.11, 3.8, 9.28], [2.77, 0.86, 9.61], [3.85, 2.54, 10.23], [1.19, 5.06, 10.51], [2.21, 3.31, 11.11], [4.89, 1.26, 11.53], [4.88, 3.8, 11.85], [2.17, 0.71, 12.32], [1.18, 2.55, 12.86], [3.88, 0.01, 13.18], [2.89, 3.25, 13.72], [0.19, 1.27, 14.24], [0.19, 3.81, 14.43], [2.89, 0.71, 14.96], [3.88, 2.55, 15.49], [1.18, 0.01, 15.82], [2.17, 3.25, 16.35], [4.87, 1.27, 16.88], [4.87, 3.81, 17.06], [2.17, 0.71, 17.59], [1.18, 2.55, 18.13], [3.88, 0.01, 18.45], [2.89, 3.25, 18.99], [0.18, 1.27, 19.5], [0.18, 3.81, 19.77], [2.85, 0.76, 20.25], [3.87, 2.54, 20.76], [1.17, 0.02, 21.07], [2.24, 3.35, 21.69], [4.92, 1.29, 22.07], [4.92, 3.86, 22.51], [2.22, 0.83, 22.93], [1.23, 2.55, 23.42], [3.85, 0.02, 23.73], [2.68, 3.51, 24.42], [4.89, 1.56, 24.57], [3.15, 4.14, 37.79], [2.86, 1.59, 38.12], [0.54, 0.28, 37.97], [0.53, 2.9, 37.97], [4.44, 1.59, 35.72], [4.56, 4.14, 35.63], [1.95, 2.86, 35.66], [1.95, 0.33, 35.66], [0.79, 4.14, 33.37], [0.79, 1.6, 33.37], [3.32, 0.32, 33.37], [3.32, 2.87, 33.38], [2.16, 1.59, 31.11], [2.19, 4.13, 31.1], [4.7, 2.87, 31.09], [4.7, 0.33, 31.08], [3.55, 4.11, 28.79], [3.54, 1.57, 28.84], [1.01, 0.3, 28.8], [1.01, 2.85, 28.83], [4.92, 1.54, 26.5], [0.06, 4.09, 26.46], [2.47, 2.91, 26.44], [2.45, 0.4, 26.61]], "relaxed_positions_A": [[0.03, 3.84, 6.68], [2.51, 1.14, 6.86], [1.22, 2.55, 7.63], [3.83, 5.04, 7.78], [2.74, 3.48, 8.48], [0.1, 1.27, 8.74], [0.11, 3.8, 9.28], [2.77, 0.86, 9.61], [3.85, 2.54, 10.23], [1.19, 5.06, 10.51], [2.21, 3.31, 11.11], [4.89, 1.26, 11.53], [4.88, 3.8, 11.85], [2.17, 0.71, 12.32], [1.18, 2.55, 12.86], [3.88, 0.01, 13.18], [2.89, 3.25, 13.72], [0.19, 1.27, 14.24], [0.19, 3.81, 14.43], [2.89, 0.71, 14.96], [3.88, 2.55, 15.49], [1.18, 0.01, 15.82], [2.17, 3.25, 16.35], [4.87, 1.27, 16.88], [4.87, 3.81, 17.06], [2.17, 0.71, 17.59], [1.18, 2.55, 18.13], [3.88, 0.01, 18.45], [2.89, 3.25, 18.99], [0.18, 1.27, 19.47], [0.19, 3.82, 19.75], [2.87, 0.75, 20.23], [3.88, 2.54, 20.78], [1.19, 0.01, 21.09], [2.25, 3.33, 21.68], [4.91, 1.28, 22.04], [4.93, 3.84, 22.5], [2.19, 0.79, 22.92], [1.21, 2.53, 23.44], [3.83, 0.0, 23.73], [2.73, 3.44, 24.4], [4.91, 1.5, 24.55], [3.24, 4.08, 37.78], [2.95, 1.53, 38.11], [0.63, 0.22, 37.96], [0.63, 2.85, 37.96], [4.53, 1.54, 35.71], [4.65, 4.08, 35.62], [2.04, 2.8, 35.65], [2.04, 0.27, 35.65], [0.88, 4.08, 33.36], [0.88, 1.54, 33.36], [3.41, 0.26, 33.36], [3.41, 2.81, 33.36], [2.23, 1.54, 31.1], [2.29, 4.08, 31.07], [4.77, 2.81, 31.08], [4.78, 0.28, 31.07], [3.62, 4.04, 28.69], [3.56, 1.5, 28.81], [1.06, 0.23, 28.8], [1.04, 2.78, 28.79], [4.93, 1.45, 26.49], [0.11, 4.03, 26.37], [2.49, 2.86, 26.39], [2.46, 0.37, 26.56]], "largest_force_eV_per_A": 0.061}, "notes_on_the_results": {"warnings": ["ZrO₂'s bare levels, and so the dipole, are those of its partly filled plane, and may be far from a real surface's. So may the line-up, where the crystals hardly bond."]}, "run_times": ["structure search with the learned potential PET-MAD and D3 (66 atoms): 116 s on 16 vCPUs (AMD EPYC).", "r²SCAN+rVV10 potentials and edges of a bulk crystal in our DFT code (12 atoms): 8 s on 16 vCPUs (Intel Xeon).", "HSE06 band edges of a bulk crystal in our DFT code (12 atoms): 8 s on 16 vCPUs (AMD EPYC).", "r²SCAN+rVV10 relaxation of a slab in our DFT code, 3 runs (24 to 66 atoms): 50 to 435 s each on 16 vCPUs (Intel Xeon).", "r²SCAN+rVV10 single point of a slab in our DFT code, 3 runs (24 to 66 atoms): 33 to 132 s each on 16 vCPUs (Intel Xeon)."]}